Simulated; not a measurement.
{"formula": "CsPbAsS4", "space_group": "P2_1", "property": "Bader charges", "method": {"name": "r²SCAN+rVV10, with Bader's analysis of the density", "program": "our DFT code", "known_error": "In our tests on over 100 crystals, our DFT code's and VASP's mean charges of an element differed by 0.01 e in the median, and by about 0.3 e at most, in perchlorates, where our DFT code's match a calculation with all the electrons."}, "notes": ["A Bader charge is not an oxidation state: in a salt it's usually smaller, and in an alloy it also counts how the atoms share the space.", "Our own script averages the atoms' charges, and gives any maximum of the density on a bond between two like atoms of a non-metal or metalloid to those atoms.", "The values leave out spin–orbit coupling.", "The remaining notes are on the crystal's structure and ground state.", "The gap in r²SCAN+rVV10 is typically 20 to 30% too narrow, by our tests.", "With spin–orbit coupling a gap in r²SCAN+rVV10 is usually too narrow, so it needn't be nearer the real one than the gap without."], "structure": {"cell": {"a": 6.54, "b": 6.903, "c": 9.548, "beta": 110.14}, "sites": [["Cs", "2a", 0.1951, 0, 0.4215], ["Pb", "2a", 0.2711, 0.0314, 0.963], ["As", "2a", 0.3113, 0.4858, 0.1891], ["S", "2a", 0.1154, 0.4498, 0.9531], ["S", "2a", 0.1014, 0.497, 0.3205], ["S", "2a", 0.5074, 0.7461, 0.2231], ["S", "2a", 0.4693, 0.7407, 0.7581]], "relaxed_in": "r²SCAN+rVV10", "starting_structure": "a guess, made by putting other elements into another crystal's structure, and relaxing or resizing it with learned potentials"}, "values": {"mean_charges_e": {"Cs": 0.84, "Pb": 1.14, "As": 1.2, "S": -0.79}, "mean_basin_volumes_Å3": {"Cs": 38.3, "Pb": 24.2, "As": 13.6, "S": 31.6}}, "ground_state": {"method": "r²SCAN+rVV10", "program": "our DFT code", "energy_above_hull_meV_per_atom": 0, "magnetic_order": "none"}, "run_times": {"this_property": ["Our DFT code, r²SCAN+rVV10 single point with Bader charges (14 atoms, 96 k-points): 20 s on 16 vCPUs (Intel Xeon)."]}}